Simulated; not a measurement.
{"material": "P6₃/mmc MoS₂(0001) on Pnma YScO₃(110)", "family": "junctions of semiconductors and insulators", "design": {"substrate": "YScO3", "film": "MoS2", "fit": 1}, "method": "One abrupt interface between two stoichiometric slabs in vacuum, at 0 K, with the film strained to the substrate. Indices are on the axes of each space group's standard setting. Each crystal was relaxed beforehand in r²SCAN+rVV10 in VASP. The learned potential PET-MAD ranked its faces and endings, and with D3 chose the arrangement, and but for magnetic metals and some other magnets set the film's thinning and inner displacements and each slab's far face, which DFT holds as they are. r²SCAN+rVV10 in our DFT code (PAW, 480 eV, dipole correction) relaxed up to 6 Å on each side of the interface, and the same atoms of each slab alone, for up to three pairs of endings. The values are those of the pair with the highest work of separation less the cost of its two cuts, which is the potential's less what the bare slabs gain in DFT. Band edges are those of the unstrained bulk crystals in HSE06, plus any spin–orbit shift from r²SCAN in VASP, lined up by the atoms' potentials in each slab's middle, and followed to the interface along any field there.", "check_against_measurements": {"summary": "The valence offsets were compared with published measurements on 103 pairs, whatever face was measured, and the conduction offsets on 40, many of them derived from measured gaps. They were 0.91 and 0.93 eV off (root mean square). Half of the valence offsets were within 0.38 eV, but 19 missed by over 1 eV, and the worst by 3.9 eV. Sorted afterwards, those with a face that is said to be made neutral by a partly filled plane, or with a warning of a field, did no better than predicting no change, and those with a gap of over 6 eV were about 1.2 eV off. The work and the dipole are unchecked. About a fifth of the library was added after this comparison: most of its magnets, ordered alloys and semimetals, every crystal of over 24 atoms, and those with Pr, Nd or a noble gas.", "properties": {"valence offset": {"bar": "missed, with a mean error in a change of 0.92 eV, against a bar of 0.35 and 1.76 for predicting no change", "least_change_taken_as_resolved": "0.95 eV"}, "conduction offset": {"bar": "missed, with a mean error in a change of 0.70 eV, against a bar of 0.35 and 1.42 for predicting no change", "least_change_taken_as_resolved": "0.95 eV"}}}, "warnings": ["Nothing tests how far the two crystals would react in time, or whether this interface could be grown. Other faces, endings or oxygen contents can give very different values."], "caution": "Some of these results are doubtful; see the notes after them.", "substrate": {"formula": "YScO3", "space_group": "Pnma", "lattice_lengths_A": [5.715, 7.888, 5.417], "face": "(110)", "cells_in_the_ending": 1, "outer_planes_before_relaxing": "Y, O₂ at 0.5 Å, O at 0.9 Å, Sc₂ at 1.5 Å (the cut goes through a plane of YO₃, and leaves it partly filled, with O₂)", "on_the_relaxed_bare_face": "each element's outermost atom lies at a depth of 0.0 Å for Y, 0.1 Å for O and 1.2 Å for Sc", "hse06_gap_eV": 6.3, "r2scan_rvv10_gap_without_spin_orbit_coupling_eV": 5.03, "spin_orbit_coupling_included": true, "bare_ionisation_energy_eV": 5.86, "bare_electron_affinity_eV": -0.44}, "film": {"formula": "MoS2", "space_group": "P6_3/mmc", "lattice_lengths_A": [3.175, 3.175, 12.402], "face": "(0001)", "cells_in_the_ending": 1, "outer_planes_before_relaxing": "S, Mo at 1.6 Å", "on_the_relaxed_bare_face": "each element's outermost atom lies at a depth of 0.0 Å for S and 1.6 Å for Mo", "note": "The lattice lengths are the unstrained crystal's, and the bare levels the strained film's.", "hse06_gap_eV": 1.45, "r2scan_rvv10_gap_without_spin_orbit_coupling_eV": 1.01, "spin_orbit_coupling_included": true, "bare_ionisation_energy_eV": 5.75, "bare_electron_affinity_eV": 4.3}, "fit": "6 cells of MoS₂(0001) on 1 of YScO₃(110), with [1-100] along [001], in 52.8 Å² and 152 atoms; the film is strained by +2.3% and −1.5% in the plane and +0.5% along its normal", "values": {"valence_offset_eV": 0.48, "conduction_offset_eV": -4.38, "work_of_separation_J_per_m2": 0.4, "shortest_distance_across_A": 3.01, "interface_dipole_eV": 0.37, "alignment": "straddling (type I), with the lower conduction edge in MoS₂ and the higher valence edge in MoS₂"}, "standard_errors": {}, "definitions": {"valence_offset_eV": "The film's valence edge less the substrate's.", "conduction_offset_eV": "The film's conduction edge less the substrate's.", "work_of_separation_J_per_m2": "The energy to part the interface into two relaxed slabs, with the film still strained.", "shortest_distance_across_A": "The shortest distance between an atom of the substrate and one of the film.", "interface_dipole_eV": "How far joining raises the film's levels against the substrate's, from where a common vacuum level puts them."}, "search": ["the learned potential PET-MAD, with D3's dispersion, relaxed 32 placings of 2 pairs of endings, and has a work of separation of 0.64 J/m² for this one", "YScO₃ ends, before relaxing and in one cell of its face, in Y, O₂ at 0.5 Å, O at 0.9 Å, Sc₂ at 1.5 Å (the cut goes through a plane of YO₃, and leaves it partly filled, with O₂)", "MoS₂ ends, before relaxing and in one cell of its face, in S, Mo at 1.6 Å"], "other_endings": ["in the same DFT with YScO₃ ending in O₂, YO at 0.7 Å, Sc₂ at 1.4 Å, YO at 2.1 Å (the cut goes through a plane of YO₃, and leaves it partly filled, with O₂), which ranks 0.13 J/m² behind: valence offset +1.81 eV, conduction offset −3.04 eV, dipole −0.01 eV and work of separation 0.37 J/m², with a bare ionisation energy of 7.58 eV for YScO₃ and S–O nearest across (its joined cell's furthest atom, of O, moved 0.57 Å)"], "bonding": "shortest distance across 3.01 Å (S–Y, the film's atom first); contacts within 1.17 times their covalent radii and 0.7 Å of both atoms' shortest: S–Y 5.7 per nm² at 3.01–3.25 Å", "structure": {"cell_A": [[5.417, 0.0, 0.0], [0.0, 9.741, 0.0], [0.0, 0.0, 56.0]], "symbols": "Y O O O Sc Sc O Y O O O O Y O Sc Sc O Y O O O O Y O Sc Sc O Y O O O O Y O Sc Sc O Y O O O O Y O Sc Sc O Y O O O O Y O Sc Sc O Y O O O O Y O Sc Sc O Y O O O O Y O Sc Sc O O O Y S Mo S S Mo S S Mo S S Mo S S Mo S S Mo S S Mo S S Mo S S Mo S S Mo S S Mo S S Mo S S Mo S S Mo S S Mo S S Mo S S Mo S S Mo S S Mo S S Mo S S Mo S S Mo S S Mo S S Mo S", "substrate_atoms": 80, "positions_from_the_learned_potential_A": [[5.35, 0.51, 6.81], [0.87, 8.28, 6.9], [3.27, 0.29, 6.98], [4.7, 2.63, 7.31], [2.88, 2.09, 7.98], [0.09, 6.87, 8.01], [1.1, 0.92, 8.57], [2.49, 8.78, 8.69], [2.05, 3.75, 8.76], [4.57, 5.41, 9.09], [1.66, 6.72, 9.14], [4.66, 8.28, 9.2], [5.42, 3.35, 9.3], [3.74, 1.37, 9.64], [5.42, 0.3, 10.28], [2.77, 5.18, 10.07], [1.65, 8.97, 10.78], [0.11, 6.92, 11.07], [0.69, 2.08, 11.11], [3.75, 3.74, 11.29], [1.1, 4.94, 11.4], [3.41, 6.6, 11.59], [2.81, 1.74, 11.66], [4.37, 9.48, 11.93], [2.71, 8.38, 12.49], [0.0, 3.51, 12.49], [1.03, 7.31, 13.07], [2.61, 5.32, 13.35], [2.01, 0.43, 13.38], [4.39, 2.05, 13.6], [1.68, 3.3, 13.69], [4.71, 4.92, 13.91], [5.31, 0.02, 13.94], [3.73, 7.78, 14.22], [0.0, 6.71, 14.8], [2.71, 1.84, 14.8], [1.68, 5.63, 15.38], [0.1, 3.65, 15.66], [0.7, 8.49, 15.69], [3.73, 0.37, 15.91], [1.03, 1.62, 16.0], [3.41, 3.24, 16.22], [2.81, 8.09, 16.25], [4.39, 6.11, 16.53], [2.71, 5.03, 17.11], [0.0, 0.16, 17.11], [1.03, 3.95, 17.69], [2.61, 1.97, 17.98], [2.01, 6.82, 18.01], [4.39, 8.44, 18.22], [1.68, 9.68, 18.32], [4.71, 1.56, 18.54], [5.31, 6.41, 18.57], [3.73, 4.43, 18.85], [0.0, 3.35, 19.43], [2.71, 8.22, 19.43], [1.65, 2.25, 19.98], [0.1, 0.25, 20.27], [0.71, 5.13, 20.3], [3.82, 6.79, 20.5], [1.04, 7.99, 20.6], [3.39, 9.66, 20.79], [2.82, 4.82, 20.87], [4.35, 2.77, 21.12], [2.7, 1.7, 21.66], [0.07, 6.55, 21.85], [1.03, 0.62, 22.26], [2.73, 8.38, 22.61], [1.96, 3.48, 22.68], [4.38, 5.02, 22.77], [1.89, 6.31, 22.79], [4.78, 7.98, 23.13], [5.21, 2.94, 23.23], [3.81, 1.04, 23.34], [0.19, 9.64, 23.95], [2.82, 4.86, 23.93], [1.99, 9.06, 24.55], [0.63, 1.71, 24.88], [3.64, 3.4, 24.92], [2.68, 1.42, 25.18], [5.33, 6.54, 49.19], [4.44, 4.92, 47.64], [5.33, 6.54, 46.08], [4.43, 4.92, 43.03], [5.32, 6.54, 41.48], [4.43, 4.92, 39.93], [5.33, 6.54, 36.8], [4.43, 4.92, 35.25], [5.32, 6.54, 33.7], [4.43, 4.94, 30.67], [5.32, 6.55, 29.11], [4.44, 4.94, 27.56], [5.33, 0.05, 49.19], [4.44, 8.17, 47.64], [5.33, 0.05, 46.08], [4.43, 8.17, 43.03], [5.32, 0.05, 41.48], [4.43, 8.17, 39.93], [5.33, 0.05, 36.8], [4.43, 8.17, 35.25], [5.32, 0.05, 33.7], [4.43, 8.16, 30.68], [5.31, 0.05, 29.14], [4.44, 8.18, 27.56], [2.62, 8.17, 49.19], [1.73, 6.54, 47.64], [2.62, 8.17, 46.08], [1.72, 6.54, 43.03], [2.61, 8.17, 41.48], [1.72, 6.54, 39.93], [2.62, 8.17, 36.8], [1.73, 6.54, 35.25], [2.62, 8.17, 33.7], [1.72, 6.55, 30.67], [2.62, 8.16, 29.12], [1.73, 6.55, 27.55], [5.33, 3.3, 49.19], [4.44, 1.67, 47.64], [5.33, 3.3, 46.08], [4.43, 1.67, 43.03], [5.32, 3.3, 41.48], [4.43, 1.67, 39.93], [5.33, 3.3, 36.8], [4.43, 1.67, 35.25], [5.32, 3.3, 33.7], [4.43, 1.69, 30.69], [5.32, 3.32, 29.12], [4.43, 1.67, 27.6], [2.62, 1.67, 49.19], [1.73, 0.05, 47.64], [2.62, 1.67, 46.08], [1.72, 0.05, 43.03], [2.61, 1.67, 41.48], [1.72, 0.05, 39.93], [2.62, 1.67, 36.8], [1.73, 0.05, 35.25], [2.62, 1.67, 33.7], [1.72, 0.05, 30.69], [2.61, 1.69, 29.15], [1.72, 0.05, 27.61], [2.62, 4.92, 49.19], [1.73, 3.3, 47.64], [2.62, 4.92, 46.08], [1.72, 3.3, 43.03], [2.61, 4.92, 41.48], [1.72, 3.3, 39.93], [2.62, 4.92, 36.8], [1.73, 3.3, 35.25], [2.62, 4.92, 33.7], [1.72, 3.32, 30.68], [2.62, 4.93, 29.11], [1.72, 3.31, 27.58]], "relaxed_positions_A": [[5.35, 0.51, 6.81], [0.87, 8.28, 6.9], [3.27, 0.29, 6.98], [4.7, 2.63, 7.31], [2.88, 2.09, 7.98], [0.09, 6.87, 8.01], [1.1, 0.92, 8.57], [2.49, 8.78, 8.69], [2.05, 3.75, 8.76], [4.57, 5.41, 9.09], [1.66, 6.72, 9.14], [4.66, 8.28, 9.2], [5.42, 3.35, 9.3], [3.74, 1.37, 9.64], [5.42, 0.3, 10.28], [2.77, 5.18, 10.07], [1.65, 8.97, 10.78], [0.11, 6.92, 11.07], [0.69, 2.08, 11.11], [3.75, 3.74, 11.29], [1.1, 4.94, 11.4], [3.41, 6.6, 11.59], [2.81, 1.74, 11.66], [4.37, 9.48, 11.93], [2.71, 8.38, 12.49], [0.0, 3.51, 12.49], [1.03, 7.31, 13.07], [2.61, 5.32, 13.35], [2.01, 0.43, 13.38], [4.39, 2.05, 13.6], [1.68, 3.3, 13.69], [4.71, 4.92, 13.91], [5.31, 0.02, 13.94], [3.73, 7.78, 14.22], [0.0, 6.71, 14.8], [2.71, 1.84, 14.8], [1.68, 5.63, 15.38], [0.1, 3.65, 15.66], [0.7, 8.49, 15.69], [3.73, 0.37, 15.91], [1.03, 1.62, 16.0], [3.41, 3.24, 16.22], [2.81, 8.09, 16.25], [4.39, 6.11, 16.53], [2.71, 5.03, 17.11], [0.0, 0.16, 17.11], [1.03, 3.95, 17.69], [2.61, 1.97, 17.98], [2.01, 6.82, 18.01], [4.39, 8.44, 18.22], [1.68, 9.68, 18.32], [4.71, 1.56, 18.54], [5.31, 6.41, 18.57], [3.73, 4.43, 18.85], [0.0, 3.35, 19.43], [2.71, 8.22, 19.43], [1.66, 2.26, 19.99], [0.1, 0.25, 20.25], [0.7, 5.13, 20.33], [3.8, 6.79, 20.53], [1.05, 7.99, 20.64], [3.4, 9.65, 20.8], [2.82, 4.81, 20.85], [4.36, 2.75, 21.13], [2.71, 1.68, 21.64], [0.06, 6.54, 21.85], [1.02, 0.63, 22.28], [2.72, 8.36, 22.6], [1.97, 3.44, 22.73], [4.38, 4.98, 22.76], [1.88, 6.29, 22.81], [4.76, 7.96, 23.16], [5.22, 2.92, 23.21], [3.82, 1.04, 23.34], [0.17, 9.63, 23.93], [2.81, 4.86, 23.9], [1.97, 9.07, 24.57], [0.57, 1.69, 24.93], [3.61, 3.44, 25.01], [2.65, 1.45, 25.11], [5.28, 6.58, 49.29], [4.39, 4.95, 47.73], [5.28, 6.58, 46.18], [4.38, 4.95, 43.13], [5.27, 6.58, 41.58], [4.38, 4.95, 40.03], [5.27, 6.58, 36.9], [4.38, 4.95, 35.35], [5.27, 6.58, 33.79], [4.41, 4.96, 30.68], [5.3, 6.58, 29.13], [4.41, 4.96, 27.57], [5.28, 0.08, 49.29], [4.39, 8.2, 47.73], [5.28, 0.08, 46.18], [4.38, 8.2, 43.13], [5.27, 0.08, 41.58], [4.38, 8.2, 40.03], [5.27, 0.08, 36.9], [4.38, 8.2, 35.35], [5.27, 0.08, 33.79], [4.41, 8.2, 30.69], [5.29, 0.08, 29.15], [4.41, 8.21, 27.57], [2.57, 8.2, 49.29], [1.68, 6.58, 47.73], [2.57, 8.2, 46.18], [1.67, 6.58, 43.13], [2.56, 8.2, 41.58], [1.67, 6.58, 40.03], [2.57, 8.2, 36.9], [1.67, 6.58, 35.35], [2.56, 8.2, 33.79], [1.7, 6.58, 30.68], [2.59, 8.2, 29.13], [1.7, 6.58, 27.57], [5.28, 3.33, 49.29], [4.39, 1.71, 47.73], [5.28, 3.33, 46.18], [4.38, 1.71, 43.13], [5.27, 3.33, 41.58], [4.38, 1.71, 40.03], [5.27, 3.33, 36.9], [4.38, 1.71, 35.35], [5.27, 3.33, 33.79], [4.41, 1.72, 30.7], [5.29, 3.34, 29.13], [4.4, 1.7, 27.6], [2.57, 1.71, 49.29], [1.68, 0.08, 47.73], [2.57, 1.71, 46.18], [1.67, 0.08, 43.13], [2.56, 1.71, 41.58], [1.67, 0.08, 40.03], [2.57, 1.71, 36.9], [1.67, 0.08, 35.35], [2.56, 1.71, 33.79], [1.7, 0.08, 30.7], [2.58, 1.72, 29.16], [1.69, 0.08, 27.62], [2.57, 4.95, 49.29], [1.68, 3.33, 47.73], [2.57, 4.95, 46.18], [1.67, 3.33, 43.13], [2.56, 4.95, 41.58], [1.67, 3.33, 40.03], [2.57, 4.95, 36.9], [1.67, 3.33, 35.35], [2.56, 4.95, 33.79], [1.69, 3.35, 30.69], [2.59, 4.96, 29.12], [1.69, 3.34, 27.59]], "largest_force_eV_per_A": 0.052}, "notes_on_the_results": {"warnings": ["YScO₃'s bare levels, and so the dipole, are those of its partly filled plane, and may be far from a real surface's. So may the line-up, where the crystals hardly bond."]}, "run_times": ["structure search with the learned potential PET-MAD and D3 (152 atoms): 194 s on 16 vCPUs (Intel Xeon).", "r²SCAN+rVV10 potentials and edges of a bulk crystal in our DFT code, 2 runs (6 to 20 atoms): 5 to 13 s each on 16 vCPUs (AMD EPYC, Intel Xeon).", "HSE06 band edges of a bulk crystal in our DFT code (20 atoms): 14 s on 60 vCPUs (AMD EPYC).", "HSE06 band edges of a bulk crystal in our DFT code (6 atoms): 6 s on 16 vCPUs (AMD EPYC).", "r²SCAN+rVV10 relaxation of a slab in our DFT code, 5 runs (72 to 152 atoms): 40 to 1,930 s each on 16 vCPUs (AMD EPYC).", "r²SCAN+rVV10 single point of a slab in our DFT code, 5 runs (72 to 152 atoms): 28 to 296 s each on 16 vCPUs (AMD EPYC)."]}